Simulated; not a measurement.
{"reaction": "SiH(CH3)3 + HCOOH → Si(CH3)3(OCHO) + H2", "what": "Protolysis in the gas: the HCOO of HCOOH takes the place of H on Si, and that leaves with its H.", "about": "One reaction of two uncharged molecules in the gas. The first is a precursor for atomic layer or chemical vapour deposition, a fragment of one or the product of its earlier exchanges, and the other a co-reactant, etchant, by-product or radical that it may meet. Such reactions run where doses overlap, and are only analogues of those on a surface. The reaction was listed by rule, so the same pair may react faster in another way, and its molecules may never have been made. Each is taken as a monomer, though some, such as BH3 and many of Al's, dimerise. Formulas show which atoms are joined, and no multiple bonds.", "method": {"program": "PySCF 2.15.1, in Gaussian basis sets with density fitting. Elements beyond Kr have scalar-relativistic core potentials, and lighter ones no relativity.", "search": "The learned potential OrbMol-v2 searched each molecule's shapes, conformers and spins. It sought the path from random guesses with the bonds half made, and by drawing the free molecules together, and followed each saddle down on both sides. Isomers of one complex are taken to interconvert freely.", "structures": "The lowest few forms of each molecule and the lowest path's saddles were relaxed in ωB97X-D3(BJ), in def2-TZVP with def2-SVP on C and H. So were that path's intermediates, and the reactants' complex and the deepest one where the potential binds them by over 34 kJ/mol, in one whole spin. That functional also gave the harmonic vibrations (by finite differences), the dipoles, the Mayer bond orders and the Hirshfeld charges, whose free atoms are spherical, spin-restricted Hartree–Fock ones.", "energies": "Single points on those structures in def2-TZVPD, with no counterpoise correction. ωB97M-V is the main method, and each molecule has the spin that is lowest in it. Open shells are unrestricted, and so is a singlet saddle, pair's complex or molecule with a partly filled d shell, where ωB97X-D3(BJ) finds that lower. Those states were tested for stability only in that functional, from which the others start. The d⁰ molecules of Cr, Ru and Os were tested too, unless a doubt says otherwise, but are taken as open shells only where all four functionals prefer that by 8 kJ/mol or more, since exact exchange favours it. Other singlet molecules are restricted and untested. r²SCAN has no exact exchange, and usually puts barriers too low. Spin–orbit coupling is left out, but for the levels of free O, OH and halogen atoms, which are from separate first-order PBE0 runs in our DFT code.", "CCSD(T)": "On restricted Hartree–Fock orbitals with a frozen core, in def2-TZVPP, plus MP2's change on going to def2-QZVPP. It isn't extrapolated to a complete basis. Transition metals' outer s and p shells, and the d shells of Ga to Br and In to I, are correlated in these valence bases with no counterpoise correction, which overbinds their saddles and complexes (by up to 26 kJ/mol, or 39%, in a few tests in MP2).", "thermal_terms": "Ideal gases at 1 bar, of rigid rotors with unscaled harmonic vibrations, each in one conformer. The entropy of modes under about 100 cm⁻¹ is damped by Grimme's formula. All the methods share these terms.", "rates": "Transition-state theory from the free reactants over each saddle, with Eckart's tunnelling. That is in series with their meeting, as hard spheres 5 Å across, and with the products' parting, by detailed balance with such a meeting (or for a single product, with its falling apart at kT/h). They're forward rates, in the limit of high pressure, with any complex in a steady state. An error of 10 kJ/mol changes one eightfold at 300 °C. The shared entropies' error can be tenfold too, and isn't in the spread."}, "known_errors": ["Against measurements on small molecules, ωB97M-V missed three of our five marks. Its reaction enthalpies are off by 7 kJ/mol on average (8%) in 27 cases with no transition metal, which passed, and by 20 (24%) in 14 with one, which missed. Its 16 rates of abstraction are off threefold on average, which passed. Its 12 other rates are off twentyfold, and their changes between like cases by 106%, which missed. The worst are its only two of transition metals: Ti(NMe2)4 with NH3 is ten million times too slow, for no known reason, and Fe(CO)4 with H2, which changes spin, 20,000 times too fast. Its 20 activation energies are off by 7 kJ/mol (42%), which missed. In that order CCSD(T), which lacks that Ti case, is off by 6%, 16%, elevenfold, eightfold and 21%. Four more cases have no calculated rate. Nearly all the rates are of silanes and germanes, and none is of Mo, W, Ru, Rh or Ir, nor of an exchange between centres, a silylation, an addition to an oxo or a transfer of O.", "In 47 random cases with a rate, most of them small, a separate search from other random starts gave one over ten times higher in 1 (2%), by 300,000 times, and over ten times lower in 2.", "DFT refines only the potential's lowest saddle for a stage, unless that fails. "], "molecules": {"SiH(CH3)3": {"spin": "singlet", "reacting_bonds": ["Si–H 1.49 Å, order 0.94"], "charges_e": ["Si +0.36"], "dipole_D": 0.64, "symmetry_number": 3}, "HCOOH": {"spin": "singlet", "reacting_bonds": ["H–O 0.97 Å, order 0.95"], "dipole_D": 1.52, "symmetry_number": 1}, "Si(CH3)3(OCHO)": {"spin": "singlet", "reacting_bonds": ["Si–O 1.72 Å, order 0.92; summed over that group's 2 donor atoms, 0.98"], "charges_e": ["Si +0.45"], "dipole_D": 2.05, "symmetry_number": 1}, "H2": {"spin": "singlet", "reacting_bonds": ["H–H 0.76 Å, order 1.00"], "dipole_D": 0.0, "symmetry_number": 2}}, "reaction_enthalpy_at_298_K_kJ_mol": {"ωB97M-V": -99.2, "PW6B95-D3(BJ)": -96.9, "PBE0-D3(BJ)": -90.0, "r²SCAN-D4": -101.6, "CCSD(T)": -98.2, "range": "11.6 kJ/mol, 12% of their mean size", "signs": "agree"}, "of_which_zero_point_kJ_mol": -19.3, "reaction_entropy_at_298_K_J_mol_K": -40.0, "ωB97M-V_reaction_free_energy_at_1_bar_kJ_mol": {"100 °C": -84.1, "200 °C": -80.2, "300 °C": -76.6, "400 °C": -73.3}, "paths": [{"whole_spin": "singlet", "tries": 128, "path": "The lowest found. A lower one may exist.", "stages": [{"saddle_between": "the reactants' complex and the products' complex, by descents on the potential, whose saddle is like this one", "imaginary_mode_cm-1": "768i", "enthalpy_over_the_free_reactants_at_298_K_kJ_mol": {"ωB97M-V": 112.4, "PW6B95-D3(BJ)": 110.7, "PBE0-D3(BJ)": 103.5, "r²SCAN-D4": 92.3, "CCSD(T)": 120.2, "range": "27.9 kJ/mol, 26% of their mean size", "signs": "agree"}, "of_which_zero_point_kJ_mol": -5.5, "entropy_at_298_K_J_mol_K": -164.9, "parting": ["Si–H 1.74 Å, order 0.42", "H–O 1.34 Å, order 0.31"], "forming": ["Si–O 1.99 Å, order 0.57; summed over that group's 2 donor atoms, 0.61", "H–H 0.93 Å, order 0.52"], "other_bonds_between_the_two": ["Si–H 2.20 Å, order 0.15"], "charge_on_the_first_reactants_atoms_e": 0.08, "structure_Å": "C 0.00 0.00 0.00; H 0.69 -0.23 0.83; H 0.61 0.19 -0.90; H -0.53 0.93 0.25; Si -1.20 -1.43 -0.33; H -1.68 -0.97 1.28; C -2.35 -0.76 -1.65; H -3.17 -0.19 -1.18; H -1.81 -0.08 -2.31; H -2.80 -1.57 -2.25; C -0.02 -2.82 -0.75; H 0.35 -3.28 0.19; H 0.85 -2.42 -1.29; H -0.49 -3.62 -1.34; O -2.50 -2.88 0.07; C -3.53 -2.73 0.80; H -4.21 -3.60 0.88; O -3.80 -1.69 1.43; H -2.59 -1.12 1.35"}]}], "rates": {"°C": [100, 200, 300, 400], "log10_rate_constant_cm3_per_molecule_and_s": {"ωB97M-V": [-30.6, -27.2, -25.0, -23.4], "PW6B95-D3(BJ)": [-30.4, -27.1, -24.8, -23.2], "PBE0-D3(BJ)": [-29.4, -26.3, -24.2, -22.7], "r²SCAN-D4": [-27.8, -25.0, -23.2, -21.8], "CCSD(T)": [-31.7, -28.1, -25.7, -24.0], "range": [3.9, 3.1, 2.5, 2.2]}, "ωB97M-V_log10_chance_per_collision": [-21.3, -17.9, -15.7, -14.1], "ωB97M-V_limited_at_300_°C_by": "a saddle", "ωB97M-V_tunnelling_factor_at_the_highest_saddle": [1.5, 1.3, 1.2, 1.1]}, "run_times": ["search over shapes, conformers and spins, with the learned potential OrbMol-v2, 4 runs (2 to 17 atoms): 12 to 114 s each on 4 vCPUs (AMD EPYC, Intel Xeon).", "ωB97X-D3(BJ) relaxations and vibrations, and single points in four functionals, in PySCF, 3 runs (2 to 14 atoms): 8 to 213 s each on 4 vCPUs (AMD EPYC).", "ωB97X-D3(BJ) relaxations and vibrations, and single points in four functionals, in PySCF (17 atoms): 462 s on 8 vCPUs (AMD EPYC).", "search for a reaction's path, with the learned potential OrbMol-v2, 2 runs (19 atoms): 475 to 796 s each on 16 vCPUs (AMD EPYC).", "ωB97X-D3(BJ) saddle search and vibrations, and single points in four functionals, in PySCF (19 atoms): 699 s on 8 vCPUs (Intel Xeon).", "CCSD(T) in a triple-zeta basis, and MP2 in that and a quadruple-zeta one, in PySCF, 2 runs (17 to 19 atoms): 1,996 to 4,418 s each on 16 vCPUs (Intel Xeon).", "CCSD(T) in a triple-zeta basis, and MP2 in that and a quadruple-zeta one, in PySCF (14 atoms): 525 s on 8 vCPUs (Intel Xeon).", "CCSD(T) in a triple-zeta basis, and MP2 in that and a quadruple-zeta one, in PySCF, 2 runs (2 to 5 atoms): 4 to 26 s each on 4 vCPUs (AMD EPYC)."]}